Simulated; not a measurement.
{"formula": "LaScNi2Sn2", "space_group": "P-3m1", "property": "Bader charges", "method": {"name": "r²SCAN, with Bader's analysis of the density", "program": "our DFT code", "known_error": "In our tests on over 100 crystals, our DFT code's and VASP's mean charges of an element differed by 0.01 e in the median, and by about 0.3 e at most, in perchlorates, where our DFT code's match a calculation with all the electrons."}, "notes": ["A Bader charge is not an oxidation state: in a salt it's usually smaller, and in an alloy it also counts how the atoms share the space.", "Our own script averages the atoms' charges, and gives any maximum of the density on a bond between two like atoms of a non-metal or metalloid to those atoms.", "Electrons between the atoms, as in an electride, count as an atom's unless the density has a maximum there.", "The values leave out spin–orbit coupling."], "structure": {"cell": {"a": 4.443, "c": 7.35}, "sites": [["La", "1a", 0, 0, 0], ["Sc", "1b", 0, 0, 0.5], ["Ni", "2d", "1/3", "2/3", 0.3324], ["Sn", "2d", "1/3", "2/3", 0.7101]], "relaxed_in": "r²SCAN", "starting_structure": "a guess, made by putting other elements into another crystal's structure, and relaxing or resizing it with learned potentials"}, "values": {"mean_charges_e": {"La": 1.51, "Sc": 1.53, "Ni": -0.77, "Sn": -0.75}, "mean_basin_volumes_Å3": {"La": 24.2, "Sc": 11.0, "Ni": 18.3, "Sn": 26.9}}, "ground_state": {"method": "r²SCAN", "program": "our DFT code", "energy_above_hull_meV_per_atom": 0, "magnetic_order": "none"}, "run_times": {"this_property": ["Our DFT code, r²SCAN single point with Bader charges (6 atoms, 847 k-points): 19 s on 4 vCPUs (AMD EPYC)."]}}